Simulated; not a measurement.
{"material": "Pnma LaFeO₃(001) on P-62m CaP(10-10)", "family": "junctions of semiconductors and insulators", "design": {"substrate": "CaP", "film": "LaFeO3", "fit": 1}, "method": "One abrupt interface between two stoichiometric slabs in vacuum, at 0 K, with the film strained to the substrate. Indices are on the axes of each space group's standard setting. Each crystal was relaxed beforehand in r²SCAN+rVV10 in VASP. The learned potential PET-MAD ranked its faces and endings, and with D3 chose the arrangement, and but for magnetic metals and some other magnets set the film's thinning and inner displacements and each slab's far face, which DFT holds as they are. r²SCAN+rVV10 in our DFT code (PAW, 480 eV, dipole correction) relaxed up to 6 Å on each side of the interface, and the same atoms of each slab alone, for up to three pairs of endings. The values are those of the pair with the highest work of separation less the cost of its two cuts, which is the potential's less what the bare slabs gain in DFT. Band edges are those of the unstrained bulk crystals in HSE06, plus any spin–orbit shift from r²SCAN in VASP, lined up by the atoms' potentials in each slab's middle, and followed to the interface along any field there.", "check_against_measurements": {"summary": "The valence offsets were compared with published measurements on 103 pairs, whatever face was measured, and the conduction offsets on 40, many of them derived from measured gaps. They were 0.91 and 0.93 eV off (root mean square). Half of the valence offsets were within 0.38 eV, but 19 missed by over 1 eV, and the worst by 3.9 eV. Sorted afterwards, those with a face that is said to be made neutral by a partly filled plane, or with a warning of a field, did no better than predicting no change, and those with a gap of over 6 eV were about 1.2 eV off. The work and the dipole are unchecked. About a fifth of the library was added after this comparison: most of its magnets, ordered alloys and semimetals, every crystal of over 24 atoms, and those with Pr, Nd or a noble gas.", "properties": {"valence offset": {"bar": "missed, with a mean error in a change of 0.92 eV, against a bar of 0.35 and 1.76 for predicting no change", "least_change_taken_as_resolved": "0.95 eV"}, "conduction offset": {"bar": "missed, with a mean error in a change of 0.70 eV, against a bar of 0.35 and 1.42 for predicting no change", "least_change_taken_as_resolved": "0.95 eV"}}}, "warnings": ["HSE06 can miss a magnet's gap by over 1 eV. It makes those of iron(III)'s and chromium(III)'s oxides too wide, and those of manganese(II)'s compounds too narrow.", "Nothing tests how far the two crystals would react in time, or whether this interface could be grown. Other faces, endings or oxygen contents can give very different values."], "caution": "Some of these results are doubtful; see the notes after them.", "substrate": {"formula": "CaP", "space_group": "P-62m", "lattice_lengths_A": [7.626, 7.626, 5.704], "face": "(10-10)", "cells_in_the_ending": 1, "outer_planes_before_relaxing": "CaP₂, Ca at 0.3 Å, Ca₂P₂ at 2.4 Å", "on_the_relaxed_bare_face": "each element's outermost atom lies at a depth of 0.0 Å for Ca and 0.0 Å for P", "hse06_gap_eV": 1.03, "r2scan_rvv10_gap_without_spin_orbit_coupling_eV": 0.59, "spin_orbit_coupling_included": false, "bare_ionisation_energy_eV": 3.34, "bare_electron_affinity_eV": 2.31}, "film": {"formula": "LaFeO3", "space_group": "Pnma", "lattice_lengths_A": [5.544, 7.82, 5.533], "face": "(001)", "cells_in_the_ending": 1, "outer_planes_before_relaxing": "O₂, O at 0.8 Å, La₂Fe₂ at 1.2 Å, O at 1.6 Å", "on_the_relaxed_bare_face": "each element's outermost atom lies at a depth of 0.0 Å for O, 0.9 Å for La and 0.9 Å for Fe", "space_group_note": "The group is that without the spins. The cell was relaxed in a magnetic order of lower symmetry.", "note": "The lattice lengths are the unstrained crystal's, and the bare levels the strained film's.", "hse06_gap_eV": 3.66, "r2scan_rvv10_gap_without_spin_orbit_coupling_eV": 1.7, "spin_orbit_coupling_included": false, "bare_ionisation_energy_eV": 6.44, "bare_electron_affinity_eV": 2.78}, "fit": "1 cell of LaFeO₃(001) on 1 of CaP(10-10), with [100] along [0001], in 43.5 Å² and 118 atoms; the film is strained by +2.9% and −2.5% in the plane and +0.1% along its normal", "values": {"valence_offset_eV": -2.1, "conduction_offset_eV": 0.53, "work_of_separation_J_per_m2": 2.1, "shortest_distance_across_A": 2.21, "interface_dipole_eV": 1.0, "alignment": "straddling (type I), with the lower conduction edge in CaP and the higher valence edge in CaP"}, "standard_errors": {}, "definitions": {"valence_offset_eV": "The film's valence edge less the substrate's.", "conduction_offset_eV": "The film's conduction edge less the substrate's.", "work_of_separation_J_per_m2": "The energy to part the interface into two relaxed slabs, with the film still strained.", "shortest_distance_across_A": "The shortest distance between an atom of the substrate and one of the film.", "interface_dipole_eV": "How far joining raises the film's levels against the substrate's, from where a common vacuum level puts them."}, "search": ["the learned potential PET-MAD, with D3's dispersion, relaxed 30 placings of 2 pairs of endings, and has a work of separation of 2.33 J/m² for this one", "CaP ends, before relaxing and in one cell of its face, in CaP₂, Ca at 0.3 Å, Ca₂P₂ at 2.4 Å", "LaFeO₃ ends, before relaxing and in one cell of its face, in O₂, O at 0.8 Å, La₂Fe₂ at 1.2 Å, O at 1.6 Å", "the potential has no spin, and was given Ga in place of Fe"], "other_endings": ["in the same DFT with LaFeO₃ ending in O, O at 0.4 Å, O at 1.1 Å, La₂Fe₂ at 1.6 Å (the cut goes through a plane of O₂, and leaves it partly filled, with O), which ranks 0.39 J/m² behind: valence offset −2.33 eV, conduction offset +0.30 eV, dipole +0.97 eV and work of separation 1.59 J/m², with a bare ionisation energy of 6.64 eV for LaFeO₃ and O–Ca nearest across (its joined cell's furthest atom, of O, moved 1.54 Å; less sure, for a field in a slab, a rearranged joined cell and the start of a reaction or of mixing)"], "bonding": "shortest distance across 2.21 Å (O–Ca, the film's atom first); contacts within 1.17 times their covalent radii and 0.7 Å of both atoms' shortest: O–Ca 11.5 per nm² at 2.21–2.40 Å, Fe–P 2.3 per nm² at 2.65 Å, Fe–Ca 2.3 per nm² at 2.82 Å, La–P 6.9 per nm² at 3.18–3.33 Å", "magnetism": ["bulk LaFeO₃ is antiferromagnetic, with 4.0 µB on Fe, which came lowest from 4 collinear starts in VASP's r²SCAN before it was relaxed, by 93 meV for each magnetic atom; longer and non-collinear orders weren't tried, and the real crystal's may differ", "in our DFT code's spheres, which differ from VASP's, its magnetic atoms nearest the interface have 3.5 to 3.7 µB on Fe, against 3.6 µB on Fe at the bare face; inside the slab they have 3.8 µB on Fe", "LaFeO₃'s cells are counted as magnetic ones, and its slab's moments needn't cancel", "LaFeO₃'s edges leave out spin–orbit coupling", "with spins started as in the bulk, the joined cell has 0.0 µB, and its parts 0.0"], "moments_of_the_structures_atoms_bohr_magnetons": [-0.0, -0.0, 0.0, 0.0, 0.0, -0.0, 0.0, -0.0, 0.0, 0.0, 0.0, -0.0, -0.0, 0.0, 0.0, 0.0, 0.0, 0.0, -0.0, 0.0, -0.0, 0.0, 0.0, 0.0, 0.0, -0.0, -0.0, 0.0, -0.0, 0.0, 0.0, 0.0, 0.0, -0.0, 0.0, 0.0, -0.0, 0.0, 0.0, 0.0, 0.01, 0.01, 0.0, -0.0, -0.01, 0.06, 0.04, 0.0, -0.18, 0.18, 0.0, 0.0, 3.61, -3.61, -0.0, 0.0, 0.05, -0.05, -0.08, 0.08, 0.0, -0.0, -3.73, 3.72, 0.0, -0.0, -0.01, 0.01, 0.01, -0.01, 0.0, 0.0, 3.75, -3.75, -0.0, 0.0, 0.01, -0.01, -0.01, 0.01, -0.0, 0.0, -3.75, 3.75, 0.0, -0.0, -0.01, 0.01, 0.01, -0.01, 0.0, -0.0, 3.75, -3.75, -0.0, 0.0, 0.01, -0.02, -0.01, 0.01, -0.0, 0.0, -3.71, 3.72, -0.0, -0.0, 0.04, -0.03, 0.02, 0.07, -0.01, 0.0, 3.54, -3.72, 0.0, -0.15, -0.12, 0.06], "structure": {"cell_A": [[5.704, 0.0, 0.0], [0.0, 7.626, 0.0], [0.0, 0.0, 57.6]], "symbols": "Ca P P Ca Ca Ca P P Ca P P Ca Ca P P Ca Ca Ca P P Ca P P Ca Ca P P Ca Ca Ca P P Ca P P Ca Ca P P Ca Ca Ca P P Ca P P Ca O O O La Fe Fe La O O O O O O La Fe Fe La O O O O O O La Fe Fe La O O O O O O La Fe Fe La O O O O O O La Fe Fe La O O O O O O La Fe Fe La O O O O O O La Fe Fe La O O O", "substrate_atoms": 48, "positions_from_the_learned_potential_A": [[2.85, 5.47, 6.72], [4.59, 7.57, 6.75], [1.1, 7.57, 6.75], [0.0, 2.43, 7.0], [5.7, 6.14, 8.96], [2.85, 1.05, 8.89], [3.98, 3.79, 8.84], [1.73, 3.79, 8.84], [0.0, 2.62, 10.95], [4.56, 0.0, 11.1], [1.15, 0.0, 11.1], [2.85, 5.18, 11.26], [2.85, 1.36, 13.14], [4.56, 3.81, 13.3], [1.15, 3.81, 13.3], [0.0, 6.45, 13.47], [0.0, 2.35, 15.5], [2.85, 4.9, 15.5], [3.97, 7.63, 15.5], [1.73, 7.63, 15.5], [0.0, 6.45, 17.54], [4.56, 3.81, 17.7], [1.15, 3.81, 17.7], [2.85, 1.36, 17.86], [2.85, 5.18, 19.75], [4.56, 7.63, 19.91], [1.15, 7.63, 19.91], [0.0, 2.64, 20.07], [0.0, 6.16, 22.11], [2.85, 1.09, 22.11], [3.97, 3.81, 22.11], [1.73, 3.81, 22.11], [0.0, 2.64, 24.14], [4.56, 0.0, 24.31], [1.15, 0.0, 24.31], [2.85, 5.18, 24.47], [2.85, 1.37, 26.3], [4.55, 3.79, 26.55], [1.15, 3.79, 26.55], [0.0, 6.41, 26.61], [5.69, 2.32, 28.76], [2.84, 4.88, 28.79], [3.98, 7.59, 28.54], [1.74, 7.6, 28.55], [0.03, 6.47, 30.57], [4.49, 3.75, 31.12], [1.06, 3.66, 31.14], [2.9, 1.12, 30.99], [4.92, 7.34, 50.88], [4.92, 3.46, 50.88], [2.72, 5.4, 50.29], [0.32, 1.59, 49.98], [3.29, 3.56, 49.94], [3.29, 7.25, 49.94], [0.19, 5.41, 49.93], [2.87, 1.59, 49.91], [1.47, 7.2, 48.73], [1.47, 3.61, 48.73], [4.22, 7.03, 48.29], [4.22, 3.77, 48.29], [5.66, 1.59, 47.59], [2.78, 5.4, 47.24], [0.14, 3.48, 47.19], [0.14, 7.33, 47.19], [3.11, 1.59, 47.23], [0.29, 5.4, 46.88], [1.73, 7.61, 45.99], [1.73, 3.19, 45.99], [4.6, 7.57, 45.64], [4.6, 3.23, 45.64], [3.06, 5.4, 44.85], [0.31, 1.59, 44.48], [2.96, 3.5, 44.45], [2.96, 7.31, 44.45], [5.6, 5.4, 44.42], [2.86, 1.59, 44.05], [1.32, 7.05, 43.26], [1.32, 3.76, 43.26], [4.17, 7.05, 42.87], [4.17, 3.76, 42.87], [0.01, 1.59, 42.08], [2.75, 5.4, 41.71], [0.11, 3.5, 41.68], [0.11, 7.31, 41.68], [3.17, 1.59, 41.65], [0.21, 5.4, 41.28], [1.74, 7.57, 40.49], [1.74, 3.24, 40.49], [4.6, 7.57, 40.1], [4.6, 3.23, 40.1], [3.06, 5.4, 39.31], [0.31, 1.59, 38.94], [2.96, 3.5, 38.91], [2.96, 7.31, 38.91], [5.6, 5.4, 38.88], [2.86, 1.59, 38.51], [1.32, 7.05, 37.72], [1.32, 3.76, 37.72], [4.18, 7.04, 37.41], [4.16, 3.75, 37.34], [5.69, 1.6, 36.5], [2.75, 5.41, 36.24], [0.07, 3.49, 36.17], [0.04, 7.32, 36.23], [3.06, 1.6, 36.05], [0.14, 5.4, 35.9], [1.54, 7.49, 34.92], [1.62, 3.33, 34.9], [4.43, 7.51, 34.75], [4.58, 3.29, 34.58], [2.84, 5.37, 33.78], [0.24, 1.47, 33.42], [3.08, 3.52, 33.38], [3.01, 7.24, 33.36], [0.22, 5.49, 33.58], [4.46, 7.38, 32.13], [1.46, 7.25, 32.19], [2.78, 1.66, 33.26]], "relaxed_positions_A": [[2.85, 5.47, 6.72], [4.59, 7.57, 6.75], [1.1, 7.57, 6.75], [0.0, 2.43, 7.0], [5.7, 6.14, 8.96], [2.85, 1.05, 8.89], [3.98, 3.79, 8.84], [1.73, 3.79, 8.84], [0.0, 2.62, 10.95], [4.56, 0.0, 11.1], [1.15, 0.0, 11.1], [2.85, 5.18, 11.26], [2.85, 1.36, 13.14], [4.56, 3.81, 13.3], [1.15, 3.81, 13.3], [0.0, 6.45, 13.47], [0.0, 2.35, 15.5], [2.85, 4.9, 15.5], [3.97, 7.63, 15.5], [1.73, 7.63, 15.5], [0.0, 6.45, 17.54], [4.56, 3.81, 17.7], [1.15, 3.81, 17.7], [2.85, 1.36, 17.86], [2.85, 5.18, 19.75], [4.56, 7.63, 19.91], [1.15, 7.63, 19.91], [0.0, 2.64, 20.07], [0.0, 6.16, 22.11], [2.85, 1.09, 22.11], [3.97, 3.81, 22.11], [1.73, 3.81, 22.11], [0.0, 2.64, 24.14], [4.56, 0.0, 24.31], [1.15, 0.0, 24.31], [2.85, 5.18, 24.47], [2.85, 1.37, 26.3], [4.55, 3.79, 26.54], [1.15, 3.79, 26.55], [0.0, 6.42, 26.62], [5.7, 2.32, 28.76], [2.85, 4.87, 28.79], [3.98, 7.59, 28.55], [1.74, 7.6, 28.56], [0.03, 6.47, 30.56], [4.49, 3.76, 31.11], [1.07, 3.65, 31.13], [2.9, 1.11, 30.99], [4.9, 7.34, 50.93], [4.9, 3.46, 50.93], [2.7, 5.4, 50.34], [0.29, 1.59, 50.03], [3.26, 3.56, 49.99], [3.26, 7.25, 49.99], [0.17, 5.41, 49.98], [2.84, 1.59, 49.96], [1.45, 7.2, 48.79], [1.44, 3.61, 48.78], [4.2, 7.03, 48.35], [4.2, 3.77, 48.34], [5.64, 1.59, 47.64], [2.75, 5.4, 47.29], [0.11, 3.48, 47.24], [0.11, 7.33, 47.24], [3.08, 1.59, 47.29], [0.26, 5.4, 46.93], [1.7, 7.61, 46.04], [1.7, 3.19, 46.04], [4.57, 7.57, 45.69], [4.57, 3.23, 45.69], [3.03, 5.4, 44.9], [0.29, 1.59, 44.53], [2.93, 3.5, 44.5], [2.93, 7.31, 44.5], [5.58, 5.4, 44.47], [2.83, 1.59, 44.1], [1.3, 7.05, 43.31], [1.29, 3.76, 43.31], [4.15, 7.05, 42.92], [4.15, 3.76, 42.92], [-0.02, 1.59, 42.13], [2.72, 5.4, 41.76], [0.08, 3.5, 41.73], [0.08, 7.31, 41.73], [3.14, 1.59, 41.7], [0.18, 5.4, 41.33], [1.72, 7.57, 40.54], [1.72, 3.23, 40.54], [4.57, 7.57, 40.15], [4.57, 3.23, 40.15], [3.03, 5.4, 39.36], [0.29, 1.59, 38.99], [2.93, 3.5, 38.96], [2.93, 7.31, 38.96], [5.58, 5.4, 38.93], [2.83, 1.59, 38.56], [1.3, 7.05, 37.77], [1.29, 3.76, 37.77], [4.16, 7.0, 37.43], [4.12, 3.78, 37.34], [5.65, 1.61, 36.59], [2.74, 5.42, 36.25], [0.08, 3.48, 36.19], [0.04, 7.33, 36.26], [3.07, 1.61, 36.07], [0.16, 5.4, 35.88], [1.58, 7.53, 34.97], [1.64, 3.29, 34.95], [4.46, 7.55, 34.76], [4.62, 3.29, 34.52], [2.83, 5.37, 33.79], [0.26, 1.46, 33.4], [3.09, 3.51, 33.34], [3.01, 7.25, 33.39], [0.2, 5.48, 33.58], [4.45, 7.39, 32.11], [1.43, 7.25, 32.17], [2.78, 1.64, 33.26]], "largest_force_eV_per_A": 0.05}, "notes_on_the_results": {"warnings": ["The slab of CaP carries a field, by which its levels are put 0.30 eV higher at the interface than in its middle. The values are less sure for that.", "The joined cell has rearranged, moving an atom of O in LaFeO₃ by 2.8 Å, and another search could end elsewhere.", "The crystals have begun to react or mix, and the values include that. These atoms have lost at least half of their shortest bonds to their own crystal, and are bonded to the other: 1 O of LaFeO₃ (from Fe to Ca)."]}, "run_times": ["structure search with the learned potential PET-MAD and D3 (118 atoms): 421 s on 16 vCPUs (AMD EPYC).", "r²SCAN+rVV10 potentials and edges of a bulk crystal in our DFT code, 2 runs (12 to 20 atoms): 6 to 11 s each on 16 vCPUs (AMD EPYC).", "HSE06 band edges of a bulk crystal in our DFT code, 2 runs (12 to 20 atoms): 13 to 29 s each on 16 vCPUs (AMD EPYC).", "r²SCAN+rVV10 relaxation of a slab in our DFT code, 5 runs (48 to 118 atoms): 69 to 1,047 s each on 16 vCPUs (Intel Xeon).", "r²SCAN+rVV10 single point of a slab in our DFT code, 5 runs (48 to 118 atoms): 60 to 629 s each on 16 vCPUs (Intel Xeon)."]}